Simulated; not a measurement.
{"film": "amorphous InGaZnO₄ (cooled at 3 K/ps)", "defect": "an added H₂ molecule", "series": "H₂ molecules in amorphous InGaZnO₄ (cooled at 3 K/ps), from site to site", "method": "Plane-wave PAW DFT in our DFT code, at the one k-point (¼, ¼, ¼) and at the film's own fixed lattice. r²SCAN found the structures, with the middle of a smooth cutoff at 330 eV in the searches and then at 540 eV. HSE06, DD-PBE0 and HISS are single points at those structures, at 510 eV. DD-PBE0 has 1/ε∞ = 0.275 of exact exchange, by the film's calculated ε∞, and HISS is a double range-separated hybrid. An even number of electrons was relaxed without spin, and then tested for a lower magnetic state in r²SCAN, but in the hybrids only at saddles with a narrow gap. \"HSE06, relaxed\" is no single point, but has each structure converged again in HSE06. At each charge DFT relaxed starting structures about the site, and for a full shell that stayed there a learned potential proposed more. The lowest form at the site was taken, which needn't be the lowest in the cell. Where hops were searched, it then settled, step by step, into any lower minimum that it reaches with its electrons kept, either over less than 0.2 eV or, if that minimum is no hop away, by a way no higher than its lowest hop. Values are for the settled form unless they say otherwise. Only intact H₂ was searched, and a split pair may lie lower. Its turning is treated as a harmonic vibration, which is crude in a wide void. A hop moves an O or H by over 1.5 Å to another site, or changes what an H is bonded to. It keeps any trapped electrons at every minimum and saddle on its way, and in r²SCAN has a barrier back of at least 0.15 eV. Its barrier is r²SCAN's highest saddle over the start, with no zero-point energy or correction for images. Where it has several, those within 0.1 eV of that one were tested too, and some lower ones, as where its prefactor is large. Its rate adds the waiting time over any of them that lengthens the wait by a quarter or more in some method. An untested one may still be the slowest. A rate is along that one way, and counts no time in any minimum but the start. A hop's end may fall further. A single hop may be undone, so these aren't the activation energies of diffusion. Climbing-image nudged elastic bands (NEBs) ran towards the likeliest neighbouring minima. A saddle was sought at each hump, and any that converged was relaxed down both sides, until saddles, or NEBs with no hump, joined the two ends, or a few rounds had run. The lowest hops found are given, with each sort of end in turn. Rates are from harmonic transition-state theory with quantum modes and no thermal expansion, times Skodje and Truhlar's tunnelling factor for a parabolic barrier. A prefactor is one saddle's rate divided by exp(−barrier/kT), so it includes the zero-point energy, which the barrier leaves out. Every method's rate has r²SCAN's prefactor, in which any other mode within 15 cm⁻¹ of zero counts as 15. The modes are the whole cell's, at the lower cutoff. Structures and charges are r²SCAN's. In, Ga and Zn count as bonded to O within 2.65, 2.35 and 2.5 Å, and to H within 2.45, 2.2 and 2.25. A bond to O is broken or made if it passes that by 0.15 Å on both sides. Coordinates are in Å from the O, the vacant site, the H or the middle of two H.", "film's_making": "The film is modelled by 8 cubic, periodic and stoichiometric cells of 168 atoms, with no surface and no hydrogen of their own. A learned potential cooled each from a melt, at 3 K/ps from 1,900 to 700 K, at no pressure. r²SCAN relaxed the cells to zero pressure, though a cube keeps a shear stress of about 1 GPa, and aged them: it put a vacancy (neutral, and +2) or a proton at each O, or a hydride beside each metal atom, relaxed, undid that and relaxed again, and kept any form that was over 0.04 eV lower with no O–O or metal–metal bond. A wider search can still find lower ones. A sputtered or ALD film isn't made so, and its structure may differ.", "known_errors": "At 34 sites r²SCAN's search was repeated with twice the effort and another seed. Of their 50 lowest barriers, 37 stayed within 0.05 eV. The rest moved by a median of 24%, and three several-fold, mostly as the defect began in another form. At the full cutoff and with opposite finite differences, 12 hops' r²SCAN prefactors moved by 0.08 of a decade (root mean square; 20%), but the harmonic approximation itself wasn't tested. Converged again in cells eight times as large, in r²SCAN at the lower cutoff, 61 barriers moved by 0.10 eV (root mean square; 12% of their mean), and most where the defect rearranges the film widely. Nine more had saddles whose filled level lay over r²SCAN's conduction edge or within 0.3 eV of it, and at least four of those ionised. Even with their electrons kept at the defect, the nine fell by 25% on average (17% in HSE06 at those structures), and two by over 75%. At the same structures, 31 r²SCAN barriers differed in VASP by 0.05 eV (root mean square; 6%). Against the RPA at the same structures, 36 barriers of defects with H were on average 12% lower in r²SCAN, and 7 to 8% in HSE06 and DD-PBE0, while HISS's scattered by 12%. For 24 of bare vacancies, the root mean square difference was 5% in HSE06 and DD-PBE0, 10% in r²SCAN and 14% in HISS.", "lab_check": "We found no measured barrier or rate that is known to be this defect's, so these values are unchecked. Models of films' anneals and transistors' drift that were built on like calculations have missed their tests against measurements.", "cell": {"atoms": "In24 Ga24 Zn24 O96", "side_Å": 12.88, "film's_density_g/cm³": 5.88}, "site": "cell 5, site 153, an O that was chosen beside its cell's widest void", "charges": [{"charge": "0", "start": {"hydrogen_is": "H₂", "hydrogen": [{"nearest_O_Å": 2.209, "other_H_Å": 0.748, "Bader_charge_e": 0.06}, {"nearest_O_Å": 2.559, "other_H_Å": 0.748, "Bader_charge_e": -0.08}]}, "search": "33 relaxations at neighbouring places, 26 NEBs and 29 saddles", "hops": [{"hop": "H₂ moves to another place", "saddles_on_the_way": 1, "H_moves_Å": [3.88, 4.94], "film's_change": {"furthest_move": "O by 0.17 Å"}, "saddle": {"its_unstable_mode_moves_most": "H", "hydrogen": [{"nearest_O_Å": 2.032, "other_H_Å": 0.747, "Bader_charge_e": 0.09}, {"nearest_O_Å": 2.203, "its_metals": "Zn at 2.16 Å (4 O)", "other_H_Å": 0.747, "Bader_charge_e": -0.1}], "atoms_within_3.5_Å_of_the_moving_H_xyz": "H 0.00 0.00 0.00; H -0.38 0.35 0.54; Zn -0.24 -2.14 -0.16; O -0.71 -1.01 -1.83; O 1.31 1.86 -0.64; In -0.96 1.15 -1.97; O -0.81 -1.64 1.88; O 0.04 1.30 2.29; In 1.89 1.84 1.42; O -2.38 1.82 -0.56; Ga -0.49 -0.26 3.09; Ga 2.31 0.99 -1.95; O 1.43 -2.98 0.19; O 0.91 0.75 -3.17; O 2.95 -0.68 -1.54", "imaginary_wavenumber_cm⁻¹": 233}, "end": {"hydrogen_is": "H₂", "hydrogen": [{"nearest_O_Å": 2.506, "other_H_Å": 0.755, "Bader_charge_e": -0.04}, {"nearest_O_Å": 2.118, "other_H_Å": 0.755, "Bader_charge_e": 0.03}]}, "end_over_the_start_eV": {"r²SCAN": -0.09, "HSE06": -0.08, "DD-PBE0": -0.09, "HISS": -0.1, "HSE06, relaxed": -0.08}, "barrier_eV": {"r²SCAN": 0.41, "HSE06": 0.38, "DD-PBE0": 0.37, "HISS": 0.35, "HSE06, relaxed": 0.38}, "barrier's_range_across_methods": {"eV": 0.06, "percent_of_their_mean": 16}, "zero-point_change_eV": 0.02, "rates": {"100 °C": {"prefactor_THz": 3.0, "log10_of_the_rate_per_second": {"r²SCAN": 7.0, "HSE06": 7.4, "DD-PBE0": 7.4, "HISS": 7.8, "HSE06, relaxed": 7.3}, "range_in_decades": 0.8, "H's_rate_over_D's": 1.3}, "250 °C": {"prefactor_THz": 3.4, "log10_of_the_rate_per_second": {"r²SCAN": 8.6, "HSE06": 8.9, "DD-PBE0": 8.9, "HISS": 9.2, "HSE06, relaxed": 8.9}, "range_in_decades": 0.6, "H's_rate_over_D's": 1.4}, "400 °C": {"prefactor_THz": 3.6, "log10_of_the_rate_per_second": {"r²SCAN": 9.5, "HSE06": 9.7, "DD-PBE0": 9.8, "HISS": 10.0, "HSE06, relaxed": 9.7}, "range_in_decades": 0.5, "H's_rate_over_D's": 1.4}}}, {"hop": "from H₂ to one H on metal and a hydroxyl", "saddles_on_the_way": 2, "H_moves_Å": [1.3, 0.73], "film's_change": {"furthest_move": "In by 0.71 Å", "move_over_0.5_Å": "1 In and 2 Zn", "bonds_broken": "1 In–O and 2 Zn–O", "bonds_made": "1 In–O and 1 Zn–O"}, "saddle": {"its_unstable_mode_moves_most": "H", "hydrogen": [{"nearest_O_Å": 1.266, "next_O_Å": 2.83, "between_those_O_Å": 3.12, "nearest_O's_metals": "In at 2.18 Å (6 O), In at 2.19 Å (5 O), In at 2.23 Å (6 O)", "other_H_Å": 0.968, "Bader_charge_e": 0.39}, {"nearest_O_Å": 2.219, "its_metals": "Zn at 1.81 Å (4 O)", "other_H_Å": 0.968, "Bader_charge_e": -0.4}], "atoms_within_3.5_Å_of_the_moving_H_xyz": "H 0.00 0.00 0.00; H -0.07 -0.74 0.62; O -0.15 0.85 -0.92; In -2.26 0.29 -0.82; Zn -0.23 -2.54 0.82; In 1.37 0.28 -2.38; O -2.48 0.73 1.15; O 2.28 0.51 1.78; O -1.54 -1.51 -2.03; O 1.58 -1.82 -2.10; O 1.63 -2.42 1.47; In 0.02 3.06 -1.22; Ga -1.63 2.21 1.82; Ga 1.82 -1.03 2.66; O -2.10 -2.65 0.55", "imaginary_wavenumber_cm⁻¹": 751}, "end": {"hydrogen_is": "one H on metal and a hydroxyl", "hydrogen": [{"nearest_O_Å": 0.975, "next_O_Å": 2.4, "between_those_O_Å": 3.32, "nearest_O's_metals": "In at 2.21 Å (6 O), In at 2.26 Å (6 O), In at 2.28 Å (5 O)", "other_H_Å": 1.989, "Bader_charge_e": 0.6}, {"nearest_O_Å": 2.42, "its_metals": "Zn at 1.68 Å (4 O), In at 2.07 Å (5 O)", "other_H_Å": 1.989, "Bader_charge_e": -0.47}]}, "end_over_the_start_eV": {"r²SCAN": 0.23, "HSE06": 0.15, "DD-PBE0": 0.13, "HISS": 0.06, "HSE06, relaxed": 0.16}, "barrier_eV": {"r²SCAN": 0.46, "HSE06": 0.48, "DD-PBE0": 0.48, "HISS": 0.48, "HSE06, relaxed": 0.48}, "barrier's_range_across_methods": {"eV": 0.02, "percent_of_their_mean": 4}, "zero-point_change_eV": -0.03, "rates": {"100 °C": {"prefactor_THz": 27.0, "log10_of_the_rate_per_second": {"r²SCAN": 7.2, "HSE06": 6.9, "DD-PBE0": 6.9, "HISS": 7.0, "HSE06, relaxed": 6.9}, "range_in_decades": 0.3, "H's_rate_over_D's": 3.0}, "250 °C": {"prefactor_THz": 13.0, "log10_of_the_rate_per_second": {"r²SCAN": 8.6, "HSE06": 8.5, "DD-PBE0": 8.5, "HISS": 8.5, "HSE06, relaxed": 8.4}, "range_in_decades": 0.2, "H's_rate_over_D's": 2.5}, "400 °C": {"prefactor_THz": 8.3, "log10_of_the_rate_per_second": {"r²SCAN": 9.5, "HSE06": 9.3, "DD-PBE0": 9.3, "HISS": 9.3, "HSE06, relaxed": 9.3}, "range_in_decades": 0.2, "H's_rate_over_D's": 2.2}}}, {"hop": "H₂ moves to another place", "saddles_on_the_way": 1, "H_moves_Å": [2.4, 3.72], "film's_change": {"furthest_move": "O by 0.21 Å"}, "saddle": {"its_unstable_mode_moves_most": "H", "hydrogen": [{"nearest_O_Å": 1.86, "other_H_Å": 0.75, "Bader_charge_e": 0.04}, {"nearest_O_Å": 2.035, "its_metals": "Zn at 2.20 Å (4 O)", "other_H_Å": 0.75, "Bader_charge_e": -0.07}], "atoms_within_3.5_Å_of_the_moving_H_xyz": "H 0.00 0.00 0.00; H -0.48 -0.11 -0.57; O 1.60 -0.78 0.99; Zn 0.66 0.60 2.01; O -1.20 -0.19 -2.28; O -1.28 0.47 2.22; Ga -2.34 1.02 0.84; O -1.76 2.21 -0.43; Ga 0.97 -2.34 1.69; O 0.76 2.48 1.62; In -0.87 1.89 -2.26; O -3.11 -0.51 0.21; O 2.65 -0.30 -2.03; In 3.34 -0.24 0.02", "imaginary_wavenumber_cm⁻¹": 199}, "end": {"hydrogen_is": "H₂", "hydrogen": [{"nearest_O_Å": 2.208, "other_H_Å": 0.747, "Bader_charge_e": 0.05}, {"nearest_O_Å": 2.208, "its_metals": "In at 2.44 Å (5 O)", "other_H_Å": 0.747, "Bader_charge_e": -0.06}]}, "end_over_the_start_eV": {"r²SCAN": 0.21, "HSE06": 0.17, "DD-PBE0": 0.15, "HISS": 0.08, "HSE06, relaxed": 0.17}, "barrier_eV": {"r²SCAN": 0.48, "HSE06": 0.45, "DD-PBE0": 0.44, "HISS": 0.42, "HSE06, relaxed": 0.45}, "barrier's_range_across_methods": {"eV": 0.06, "percent_of_their_mean": 13}, "zero-point_change_eV": 0.0, "rates": {"100 °C": {"prefactor_THz": 15.0, "log10_of_the_rate_per_second": {"r²SCAN": 6.7, "HSE06": 7.1, "DD-PBE0": 7.2, "HISS": 7.5, "HSE06, relaxed": 7.1}, "range_in_decades": 0.8, "H's_rate_over_D's": 1.4}, "250 °C": {"prefactor_THz": 16.0, "log10_of_the_rate_per_second": {"r²SCAN": 8.6, "HSE06": 8.9, "DD-PBE0": 8.9, "HISS": 9.2, "HSE06, relaxed": 8.9}, "range_in_decades": 0.6, "H's_rate_over_D's": 1.4}, "400 °C": {"prefactor_THz": 17.0, "log10_of_the_rate_per_second": {"r²SCAN": 9.6, "HSE06": 9.9, "DD-PBE0": 9.9, "HISS": 10.1, "HSE06, relaxed": 9.9}, "range_in_decades": 0.4, "H's_rate_over_D's": 1.4}}}]}], "note_on_the_runs": "A run of rough relaxations has up to four, with the time of all and the steps of the longest.", "run_times": ["rough r²SCAN relaxations of a search, in our DFT code, 9 runs (170 atoms): 122 to 687 s each on 8 vCPUs (AMD EPYC, Intel Xeon).", "rough r²SCAN bands, with their saddles and descents, in our DFT code, 26 runs (170 atoms): 134 to 2,502 s each on 8 vCPUs (AMD EPYC, Intel Xeon).", "r²SCAN saddle search and single point, in our DFT code, 3 runs (170 atoms): 239 to 296 s each on 8 vCPUs (AMD EPYC).", "single points in HSE06, DD-PBE0, HISS, with the search for lower states, in our DFT code, 6 runs (170 atoms): 38 to 81 s each on one H200.", "HSE06 saddle search and single point, in our DFT code, 3 runs (170 atoms): 30 to 41 s each on one H200.", "r²SCAN relaxation and single point, in our DFT code, 3 runs (170 atoms): 141 to 239 s each on 8 vCPUs (AMD EPYC).", "HSE06 relaxation and single point, in our DFT code, 3 runs (170 atoms): 26 to 30 s each on one H200.", "the whole cell's rough r²SCAN force constants, by finite differences, in our DFT code, 4 runs (170 atoms): 165 to 220 s each on one H200."]}